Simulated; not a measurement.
{"series": "Pairs of O on a site of N with a defect between the sites in wurtzite GaN, at the charge 0", "what_changes": "the partner", "about": "These values are gathered from the members' own records, and the series may have further members that aren't given here. A pair of members is compared in the methods that have both. The methods disagree on it if two put it in opposite orders, each by more than any stated margin, and it's otherwise too close to tell if one is within that margin. Signs are counted likewise. A percentage is null where the mean size is within the margin. Agreement between methods doesn't show that they're right.", "quantities": [{"quantity": "the relaxation volume, in Å³", "methods_and_checks": ["Plane-wave PAW DFT, from supercells' stresses, with each method on its own lattice. Against measurements, and as a share of their mean size, HSE06 missed the volumes of 12 dopants in Si, Ge, GaAs and diamond by 20% on average, the pressure shifts of 16 levels in Si, Ge, GaAs and InP by 19%, and the traceless dipoles of 6 defects in Si and diamond by 26%, with every clear sign right. Most of those levels' shifts are largely the band's own. No other host was checked, and so no oxide or nitride."], "members": [{"member": "an interstitial F", "HSE06": 8.8, "DD-r²SCAN": 8.4, "r²SCAN": 8.6}, {"member": "an interstitial H", "HSE06": 3.8, "DD-r²SCAN": 3.6, "r²SCAN": 3.8}, {"member": "an interstitial N", "HSE06": 10.4, "DD-r²SCAN": 10.2, "r²SCAN": 10.5}], "agreement": {"margin": 0.7, "all methods": {"on_each_member's_sign": {"agree": 3, "disagree": 0}, "on_each_pair's_order": {"agree": 3, "disagree": 0}}, "DD-r²SCAN against HSE06": {"on_each_member's_sign": {"agree": 3, "disagree": 0}, "on_each_pair's_order": {"agree": 3, "disagree": 0}, "mean_difference": -0.267, "mean_absolute_difference_as_percent_of_the_mean_size": 3.5, "mean_absolute_difference_in_changes_between_members_as_percent_of_their_mean_size": 3.0}, "r²SCAN against HSE06": {"on_each_member's_sign": {"agree": 3, "disagree": 0}, "on_each_pair's_order": {"agree": 3, "disagree": 0}, "mean_difference": -0.0333, "mean_absolute_difference_as_percent_of_the_mean_size": 1.3, "mean_absolute_difference_in_changes_between_members_as_percent_of_their_mean_size": 4.5}}}]}